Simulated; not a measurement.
{"material": "perovskite CaTiO₃ with 2 Sr for Ca and 2 Hf for Ti in 8 formula units, with its cations in a quasi-random order, stress-free", "wanted": "its energy against competing phases", "series": ["perovskite ATiO₃ with 2 Sr for A and 2 Hf for Ti in 8 formula units, with its cations in a quasi-random order, stress-free: A changes", "perovskite CaTiO₃ with 2 Sr for Ca and 2 M for Ti in 8 formula units, with its cations in a quasi-random order, stress-free: M changes", "perovskite CaTiO₃ with 2 Sr for Ca in 8 formula units, made neutral, with its cations in a quasi-random order, stress-free: what makes it neutral changes", "perovskite CaTiO₃ with n times 1 Sr for Ca and 1 Hf for Ti, with its cations in a quasi-random order, stress-free: the share changes", "perovskite CaTiO₃ with 2 M for Ca and 2 Hf for Ti in 8 formula units, with its cations in a quasi-random order, stress-free: M changes"], "method": "Plane-wave PAW DFT in VASP 6.6.1 (a patched build, r10), at 0 K and without spin, in a neutral periodic cell, Ca₆Sr₂Ti₆Hf₂O₂₄. It has a cutoff of 600 eV, mostly the GW potentials, a correction for Pulay stress, and 8 k-points, moved a quarter of a step off Γ. Its cations' order is the one in that cell whose pair correlations are nearest to a random alloy's. The learned potential PET-MAD searched for distortions from 34 shaken starts, and PBEsol relaxed its lowest 3 minima and went on from the lowest. As the cell repeats, its added Sr and Hf atoms form endless rows of sites under 4 Å apart. Each functional relaxed the atoms and the lattice itself, and went on downhill wherever a vibration at Γ was unstable, alone or with a strain, whose stiffness was taken from the learned potential. So only distortions with this cell's period were tried. Each other phase has its own search and relaxations, in a cell and on a k-mesh of its own. HSE06's energies are for the r²SCAN+rVV10 structures, as PBEsol's on a fine k-mesh plus the hybrid's change from it on a coarse one.", "definitions": "A formula unit is that of the undoped host, CaTiO₃, with its share of any added or missing atoms. Energies have no zero-point or thermal part, and no surfaces. A cell's framework is the bonds of the cations on Ti's sites, up to 1.3 times each one's mean length. The cell counts as its phase while it keeps most of the ideal framework's bonds, gains few others, and keeps roughly its shape, so it may be tilted, distorted, or rebuilt around a dopant. Coordinations are Hoppe's effective ones. Other compounds of these elements, which weren't tried, may lie lower.", "known_errors": ["These energies have no check against measurements for such oxides.", "In four cases, finer k-meshes moved these energies by up to 1.5 meV per formula unit (6% of that difference), and HSE06's by up to 4 meV (1% of that one).", "A doped cell is one arrangement, and not an average over them. So the arrangement, and the cell's shape, can decide the sign of a change, and of a trend with the share.", "The learned potential slightly favours polar forms. Of the first 135 cells that were searched again from another seed, two ended lower, by 1 and 4 meV per formula unit. "], "a_formula_unit_could_split_into": {"perovskite CaTiO₃": 0.75, "perovskite SrHfO₃": 0.25}, "its energy over the compounds into which it could split, in meV per formula unit": {"methods_agree_on_the_sign": "yes"}, "each_phase_in_r²SCAN+rVV10": {"perovskite": {"space_group": "Cc", "a_b_c_A": [3.933, 3.866, 3.866], "volume_per_formula_unit_A3": 58.78, "mean_bond_A_and_coordination": {"Sr": [2.664, 9.7], "Ca": [2.477, 7.3], "Ti": [1.94, 5.5], "Hf": [2.055, 6.0]}, "framework's_bonds": {"ideal": 48, "lost": 0, "new": 0}, "largest_shift_from_an_ideal_site_A": 0.56, "HSE06_gap_eV": 4.27}, "perovskite CaTiO₃": {"space_group": "Pnma", "a_b_c_A": [3.813, 3.813, 3.802], "volume_per_formula_unit_A3": 55.25, "mean_bond_A_and_coordination": {"Ca": [2.462, 7.7], "Ti": [1.953, 6.0]}, "framework's_bonds": {"ideal": 24, "lost": 0, "new": 0}, "largest_shift_from_an_ideal_site_A": 0.44, "HSE06_gap_eV": 3.97}, "perovskite SrHfO₃": {"space_group": "Pnma", "a_b_c_A": [4.078, 4.078, 4.071], "volume_per_formula_unit_A3": 67.69, "mean_bond_A_and_coordination": {"Sr": [2.687, 8.2], "Hf": [2.078, 6.0]}, "framework's_bonds": {"ideal": 24, "lost": 0, "new": 0}, "largest_shift_from_an_ideal_site_A": 0.41, "HSE06_gap_eV": 5.86}}, "run_times": ["a search with the learned potential PET-MAD, 3 runs (20 to 40 atoms): 61 to 201 s each on 16 vCPUs (AMD EPYC).", "PBEsol relaxation in VASP, 4 runs (40 atoms): 231 to 445 s each on 32 vCPUs (AMD EPYC, Intel Xeon).", "PBEsol forces on displaced atoms in VASP, 7 runs (40 atoms): 1,168 to 2,010 s each on 32 vCPUs (AMD EPYC, Intel Xeon).", "r²SCAN+rVV10 relaxation in VASP (40 atoms): 1,434 s on 32 vCPUs (Intel Xeon).", "PBEsol permittivity and Born charges by perturbation theory in VASP, 2 runs (40 atoms): 1,223 to 2,287 s each on 32 vCPUs (AMD EPYC).", "r²SCAN+rVV10 forces on displaced atoms in VASP, 4 runs (40 atoms): 1,177 to 1,365 s each on 32 vCPUs (AMD EPYC).", "r²SCAN+rVV10 relaxation under constant forces in VASP, 4 runs (40 atoms): 1,078 to 1,853 s each on 32 vCPUs (AMD EPYC, Intel Xeon).", "r²SCAN+rVV10 levels on a fine mesh in VASP (40 atoms): 795 s on 32 vCPUs (AMD EPYC).", "PBEsol relaxation under constant forces in VASP, 2 runs (40 atoms): 530 to 586 s each on 32 vCPUs (AMD EPYC, Intel Xeon).", "PBEsol levels on a fine mesh in VASP, 2 runs (40 atoms): 667 to 883 s each on 32 vCPUs (AMD EPYC, Intel Xeon).", "LDA relaxation in VASP (40 atoms): 422 s on 32 vCPUs (Intel Xeon).", "LDA forces on displaced atoms in VASP, 4 runs (40 atoms): 198 to 1,366 s each on 32 vCPUs (AMD EPYC, Intel Xeon).", "LDA permittivity and Born charges by perturbation theory in VASP (40 atoms): 1,315 s on 32 vCPUs (AMD EPYC).", "LDA relaxation under constant forces in VASP, 2 runs (40 atoms): 552 to 565 s each on 32 vCPUs (AMD EPYC, Intel Xeon).", "LDA levels on a fine mesh in VASP (40 atoms): 560 s on 32 vCPUs (AMD EPYC).", "HSE06 single point in VASP, 3 runs (20 to 40 atoms): 455 to 1,549 s each on 32 vCPUs (AMD EPYC).", "dielectric-dependent hybrid single point in VASP (40 atoms): 1,478 s on 32 vCPUs (AMD EPYC).", "PBEsol relaxation in VASP, 4 runs (20 atoms): 103 to 195 s each on 16 vCPUs (Intel Xeon).", "PBEsol forces on displaced atoms in VASP, 4 runs (20 atoms): 451 to 791 s each on 16 vCPUs (AMD EPYC, Intel Xeon).", "r²SCAN+rVV10 relaxation in VASP, 2 runs (20 atoms): 630 to 967 s each on 16 vCPUs (AMD EPYC).", "PBEsol permittivity and Born charges by perturbation theory in VASP, 2 runs (20 atoms): 544 to 872 s each on 16 vCPUs (AMD EPYC).", "r²SCAN+rVV10 forces on displaced atoms in VASP, 5 runs (20 atoms): 498 to 1,066 s each on 16 vCPUs (AMD EPYC, Intel Xeon).", "LDA relaxation in VASP, 2 runs (20 atoms): 141 to 301 s each on 16 vCPUs (AMD EPYC).", "LDA forces on displaced atoms in VASP, 5 runs (20 atoms): 120 to 623 s each on 16 vCPUs (AMD EPYC).", "PBEsol levels on a fine mesh in VASP, 2 runs (20 atoms): 107 to 229 s each on 16 vCPUs (AMD EPYC, Intel Xeon)."]}